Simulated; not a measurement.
{"material": "P-3m1 HfSe₂(0001) on I-42d AgAlTe₂(101)", "family": "junctions of semiconductors and insulators", "design": {"substrate": "AgAlTe2", "film": "HfSe2", "fit": 1}, "method": "One abrupt interface between two stoichiometric slabs in vacuum, at 0 K, with the film strained to the substrate. Indices are on the axes of each space group's standard setting. Each crystal was relaxed beforehand in r²SCAN+rVV10 in VASP. The learned potential PET-MAD ranked its faces and endings, and with D3 chose the arrangement, and but for magnetic metals and some other magnets set the film's thinning and inner displacements and each slab's far face, which DFT holds as they are. r²SCAN+rVV10 in our DFT code (PAW, 480 eV, dipole correction) relaxed up to 6 Å on each side of the interface, and the same atoms of each slab alone, for up to three pairs of endings. The values are those of the pair with the highest work of separation less the cost of its two cuts, which is the potential's less what the bare slabs gain in DFT. Band edges are those of the unstrained bulk crystals in HSE06, plus any spin–orbit shift from r²SCAN in VASP, lined up by the atoms' potentials in each slab's middle, and followed to the interface along any field there.", "check_against_measurements": {"summary": "The valence offsets were compared with published measurements on 103 pairs, whatever face was measured, and the conduction offsets on 40, many of them derived from measured gaps. They were 0.91 and 0.93 eV off (root mean square). Half of the valence offsets were within 0.38 eV, but 19 missed by over 1 eV, and the worst by 3.9 eV. Sorted afterwards, those with a face that is said to be made neutral by a partly filled plane, or with a warning of a field, did no better than predicting no change, and those with a gap of over 6 eV were about 1.2 eV off. The work and the dipole are unchecked. About a fifth of the library was added after this comparison: most of its magnets, ordered alloys and semimetals, every crystal of over 24 atoms, and those with Pr, Nd or a noble gas.", "properties": {"valence offset": {"bar": "missed, with a mean error in a change of 0.92 eV, against a bar of 0.35 and 1.76 for predicting no change", "least_change_taken_as_resolved": "0.95 eV"}, "conduction offset": {"bar": "missed, with a mean error in a change of 0.70 eV, against a bar of 0.35 and 1.42 for predicting no change", "least_change_taken_as_resolved": "0.95 eV"}}}, "known_limit": "Our DFT code often warns that a k-mesh, which is shifted off Γ, lacks the crystal's symmetry. For 107 bulk crystals with that warning, the HSE06 gaps were within 0.1 eV of VASP's. Its effect on the slabs is untested.", "warnings": ["Nothing tests how far the two crystals would react in time, or whether this interface could be grown. Other faces, endings or oxygen contents can give very different values."], "substrate": {"formula": "AgAlTe2", "space_group": "I-42d", "lattice_lengths_A": [6.338, 6.338, 12.03], "face": "(101)", "cells_in_the_ending": 1, "outer_planes_before_relaxing": "Te, Al at 0.6 Å, Te at 1.3 Å, Al at 2.0 Å", "on_the_relaxed_bare_face": "each element's outermost atom lies at a depth of 0.0 Å for Te, 1.3 Å for Al and 3.2 Å for Ag", "hse06_gap_eV": 1.96, "r2scan_rvv10_gap_without_spin_orbit_coupling_eV": 1.71, "spin_orbit_coupling_included": true, "bare_ionisation_energy_eV": 5.55, "bare_electron_affinity_eV": 3.58}, "film": {"formula": "HfSe2", "space_group": "P-3m1", "lattice_lengths_A": [3.755, 3.755, 6.19], "face": "(0001)", "cells_in_the_ending": 1, "outer_planes_before_relaxing": "Se, Hf at 1.6 Å", "on_the_relaxed_bare_face": "each element's outermost atom lies at a depth of 0.0 Å for Se and 1.6 Å for Hf", "note": "The lattice lengths are the unstrained crystal's, and the bare levels the strained film's.", "hse06_gap_eV": 1.0, "r2scan_rvv10_gap_without_spin_orbit_coupling_eV": 0.78, "spin_orbit_coupling_included": true, "bare_ionisation_energy_eV": 5.78, "bare_electron_affinity_eV": 4.78}, "fit": "11 cells of HfSe₂(0001) on 3 of AgAlTe₂(101), with [1-100] along [010], in 129.3 Å² and 228 atoms; the film is strained by −1.2% and −2.5% in the plane and +1.7% along its normal", "values": {"valence_offset_eV": -0.12, "conduction_offset_eV": -1.08, "work_of_separation_J_per_m2": 0.19, "shortest_distance_across_A": 3.59, "interface_dipole_eV": 0.11, "alignment": "between types I and II, as the two valence edges are nearly level"}, "standard_errors": {"valence_offset_eV": 0.12, "conduction_offset_eV": 0.12, "interface_dipole_eV": 0.06, "shortest_distance_across_A": 0.23}, "definitions": {"valence_offset_eV": "The film's valence edge less the substrate's.", "conduction_offset_eV": "The film's conduction edge less the substrate's.", "work_of_separation_J_per_m2": "The energy to part the interface into two relaxed slabs, with the film still strained.", "shortest_distance_across_A": "The shortest distance between an atom of the substrate and one of the film.", "interface_dipole_eV": "How far joining raises the film's levels against the substrate's, from where a common vacuum level puts them.", "standard_errors": "Rough allowances for tied endings, a field in a slab, charge in r²SCAN's bands or a semimetal's gap on the k-mesh. They aren't statistical, and leave out the method's own error."}, "search": ["the learned potential PET-MAD, with D3's dispersion, relaxed 32 placings of 2 pairs of endings, and has a work of separation of 0.20 J/m² for this one", "AgAlTe₂ ends, before relaxing and in one cell of its face, in Te, Al at 0.6 Å, Te at 1.3 Å, Al at 2.0 Å", "HfSe₂ ends, before relaxing and in one cell of its face, in Se, Hf at 1.6 Å"], "other_endings": ["in the same DFT with AgAlTe₂ ending in Ag, Te at 0.7 Å, Ag at 1.4 Å, Te at 2.2 Å, which ranks 0.00 J/m² behind: valence offset −0.35 eV, conduction offset −1.31 eV, dipole −0.01 eV and work of separation 0.19 J/m², with a bare ionisation energy of 5.44 eV for AgAlTe₂ and Se–Ag nearest across (its joined cell's furthest atom, of Ag, moved 1.18 Å; less sure, for a rearranged bare slab)", "another pair of endings ties with the first, in this ranking or in the potential's alone, so its values could have come first"], "bonding": "shortest distance across 3.59 Å (Se–Te, the film's atom first); contacts within 1.17 times their covalent radii and 0.7 Å of both atoms' shortest: none", "structure": {"cell_A": [[6.338, 0.0, 0.0], [-3.169, 20.396, 0.0], [0.0, 0.0, 60.48]], "symbols": "Ag Te Ag Te Al Te Al Te Ag Te Ag Te Al Te Al Te Ag Te Ag Te Al Te Al Te Ag Te Ag Te Al Te Al Te Ag Te Ag Te Al Te Al Te Ag Te Ag Te Al Te Al Te Ag Te Ag Te Al Te Al Te Ag Te Ag Te Al Te Al Te Ag Te Ag Te Al Te Al Te Ag Te Ag Te Al Te Al Te Ag Te Ag Te Al Te Al Te Ag Te Ag Te Al Te Al Te Se Hf Se Se Hf Se Se Hf Se Se Hf Se Se Hf Se Se Hf Se Se Hf Se Se Hf Se Se Hf Se Se Hf Se Se Hf Se Se Hf Se Se Hf Se Se Hf Se Se Hf Se Se Hf Se Se Hf Se Se Hf Se Se Hf Se Se Hf Se Se Hf Se Se Hf Se Se Hf Se Se Hf Se Se Hf Se Se Hf Se Se Hf Se Se Hf Se Se Hf Se Se Hf Se Se Hf Se Se Hf Se Se Hf Se Se Hf Se Se Hf Se Se Hf Se Se Hf Se Se Hf Se Se Hf Se Se Hf Se Se Hf Se Se Hf Se Se Hf Se Se Hf Se", "substrate_atoms": 96, "positions_from_the_learned_potential_A": [[-0.24, 16.02, 7.95], [-2.22, 17.52, 7.13], [-0.38, 18.88, 8.6], [1.75, 14.7, 9.06], [3.26, 16.86, 9.48], [1.76, 18.89, 10.3], [0.02, 14.21, 10.98], [-1.57, 16.2, 11.55], [-0.0, 18.33, 12.38], [1.46, 13.6, 13.09], [3.17, 15.67, 13.79], [1.58, 17.8, 14.6], [3.17, 19.81, 15.19], [-1.46, 15.08, 15.89], [-0.0, 17.15, 16.59], [-1.58, 19.16, 17.18], [3.17, 14.49, 17.99], [1.46, 16.56, 18.69], [3.17, 18.63, 19.39], [-1.58, 13.96, 20.21], [-0.0, 15.96, 20.8], [-1.46, 18.03, 21.5], [-0.0, 20.1, 22.2], [1.58, 15.31, 22.78], [3.14, 17.46, 23.64], [1.43, 19.56, 24.3], [0.2, 14.64, 25.12], [-1.46, 16.82, 25.71], [-0.03, 18.97, 26.42], [1.66, 14.07, 27.43], [2.74, 16.37, 27.07], [1.66, 18.31, 28.25], [-0.24, 2.42, 7.95], [4.12, 3.92, 7.13], [-0.38, 5.28, 8.6], [1.75, 1.1, 9.06], [3.26, 3.26, 9.48], [1.76, 5.29, 10.3], [0.02, 0.61, 10.98], [4.76, 2.61, 11.55], [-0.0, 4.73, 12.38], [1.46, 0.01, 13.09], [3.17, 2.07, 13.79], [1.58, 4.2, 14.6], [3.17, 6.21, 15.19], [4.88, 1.48, 15.89], [-0.0, 3.55, 16.59], [4.75, 5.56, 17.18], [3.17, 0.89, 17.99], [1.46, 2.96, 18.69], [3.17, 5.03, 19.39], [4.75, 0.36, 20.21], [-0.0, 2.37, 20.8], [4.88, 4.44, 21.5], [-0.0, 6.51, 22.2], [1.58, 1.72, 22.78], [3.14, 3.86, 23.64], [1.44, 5.96, 24.3], [0.2, 1.04, 25.12], [4.89, 3.23, 25.71], [-0.01, 5.37, 26.43], [1.64, 0.48, 27.43], [2.76, 2.77, 27.06], [1.7, 4.72, 28.25], [2.93, 9.22, 7.95], [0.95, 10.72, 7.13], [2.79, 12.08, 8.6], [4.92, 7.9, 9.06], [0.09, 10.06, 9.48], [-1.41, 12.09, 10.3], [3.18, 7.41, 10.98], [1.59, 9.4, 11.55], [3.17, 11.53, 12.38], [4.62, 6.8, 13.09], [-0.0, 8.87, 13.79], [-1.58, 11.0, 14.6], [-0.0, 13.01, 15.19], [1.71, 8.28, 15.89], [3.17, 10.35, 16.59], [1.58, 12.36, 17.18], [-0.0, 7.69, 17.99], [4.62, 9.76, 18.69], [-0.0, 11.83, 19.39], [1.58, 7.16, 20.21], [3.17, 9.17, 20.8], [1.71, 11.24, 21.5], [3.17, 13.3, 22.2], [4.75, 8.51, 22.78], [-0.02, 10.66, 23.65], [-1.73, 12.76, 24.3], [3.39, 7.82, 25.12], [1.76, 10.03, 25.7], [3.19, 12.17, 26.44], [4.84, 7.29, 27.43], [-0.37, 9.56, 27.05], [-1.41, 11.54, 28.22], [5.34, 3.73, 53.35], [4.29, 1.87, 51.76], [0.07, 1.87, 50.18], [5.35, 3.73, 47.12], [4.3, 1.87, 45.53], [0.08, 1.87, 43.94], [5.35, 3.73, 40.82], [4.3, 1.87, 39.23], [0.08, 1.87, 37.65], [5.37, 3.74, 34.56], [4.33, 1.87, 32.97], [0.11, 1.88, 31.38], [-1.0, 7.43, 53.35], [4.29, 5.58, 51.76], [0.07, 5.58, 50.18], [-0.99, 7.44, 47.12], [4.3, 5.58, 45.53], [0.08, 5.58, 43.94], [-0.99, 7.44, 40.82], [4.3, 5.58, 39.23], [0.08, 5.58, 37.65], [-0.98, 7.45, 34.55], [4.31, 5.59, 32.98], [0.08, 5.59, 31.4], [2.17, 5.58, 53.35], [1.13, 3.72, 51.76], [3.24, 3.73, 50.18], [2.18, 5.58, 47.12], [1.14, 3.73, 45.53], [3.25, 3.72, 43.94], [2.18, 5.58, 40.82], [1.14, 3.73, 39.23], [3.25, 3.72, 37.65], [2.19, 5.6, 34.55], [1.14, 3.74, 32.99], [3.27, 3.73, 31.4], [-1.0, 11.14, 53.35], [4.29, 9.29, 51.76], [0.07, 9.29, 50.18], [-0.99, 11.14, 47.12], [4.3, 9.29, 45.53], [0.08, 9.29, 43.94], [-0.99, 11.14, 40.82], [4.3, 9.29, 39.23], [0.08, 9.29, 37.65], [-0.99, 11.15, 34.56], [4.3, 9.29, 32.97], [0.08, 9.31, 31.37], [2.17, 9.29, 53.35], [1.13, 7.43, 51.76], [3.24, 7.44, 50.18], [2.18, 9.29, 47.12], [1.14, 7.44, 45.53], [3.25, 7.43, 43.94], [2.18, 9.29, 40.82], [1.14, 7.44, 39.23], [3.25, 7.43, 37.65], [2.18, 9.29, 34.55], [1.14, 7.45, 32.97], [3.25, 7.44, 31.38], [-1.0, 14.85, 53.35], [4.29, 12.99, 51.76], [0.07, 13.0, 50.18], [-0.99, 14.85, 47.12], [4.3, 13.0, 45.53], [0.08, 13.0, 43.94], [-0.99, 14.85, 40.82], [4.3, 13.0, 39.23], [0.08, 13.0, 37.65], [-0.97, 14.86, 34.58], [4.3, 13.01, 33.0], [0.08, 13.02, 31.41], [2.17, 13.0, 53.35], [1.13, 11.14, 51.76], [3.24, 11.15, 50.18], [2.18, 13.0, 47.12], [1.14, 11.14, 45.53], [3.25, 11.14, 43.94], [2.18, 13.0, 40.82], [1.14, 11.14, 39.23], [3.25, 11.14, 37.65], [2.18, 13.01, 34.57], [1.13, 11.15, 32.99], [3.24, 11.16, 31.42], [-1.0, 18.56, 53.35], [-2.04, 16.7, 51.76], [0.07, 16.71, 50.18], [-0.99, 18.56, 47.12], [-2.03, 16.71, 45.53], [0.08, 16.7, 43.94], [-0.99, 18.56, 40.82], [-2.03, 16.71, 39.23], [0.08, 16.7, 37.65], [-0.97, 18.58, 34.58], [-2.01, 16.71, 33.0], [0.1, 16.72, 31.42], [2.17, 16.71, 53.35], [1.13, 14.85, 51.76], [3.24, 14.85, 50.18], [2.18, 16.71, 47.12], [1.14, 14.85, 45.53], [3.25, 14.85, 43.94], [2.18, 16.71, 40.82], [1.14, 14.85, 39.23], [3.25, 14.85, 37.65], [2.2, 16.71, 34.58], [1.15, 14.86, 32.99], [3.27, 14.87, 31.39], [2.17, 1.87, 53.35], [1.13, 0.01, 51.76], [3.24, 0.02, 50.18], [2.18, 1.87, 47.12], [1.14, 0.02, 45.53], [3.25, 0.02, 43.94], [2.18, 1.87, 40.82], [1.14, 0.02, 39.23], [3.25, 0.02, 37.65], [2.21, 1.89, 34.56], [1.17, 0.04, 32.99], [3.28, 0.02, 31.39], [5.34, 0.02, 53.35], [1.13, 18.56, 51.76], [3.24, 18.56, 50.18], [5.35, 0.02, 47.12], [1.14, 18.56, 45.53], [3.25, 18.56, 43.94], [5.35, 0.02, 40.82], [1.14, 18.56, 39.23], [3.25, 18.56, 37.65], [5.38, 0.04, 34.57], [1.16, 18.57, 33.01], [3.28, 18.57, 31.43]], "relaxed_positions_A": [[-0.24, 16.02, 7.95], [-2.22, 17.52, 7.13], [-0.38, 18.88, 8.6], [1.75, 14.7, 9.06], [3.26, 16.86, 9.48], [1.76, 18.89, 10.3], [0.02, 14.21, 10.98], [-1.57, 16.2, 11.55], [0.0, 18.33, 12.38], [1.46, 13.6, 13.09], [3.17, 15.67, 13.79], [1.58, 17.8, 14.6], [3.17, 19.81, 15.19], [-1.46, 15.08, 15.89], [0.0, 17.15, 16.59], [-1.58, 19.16, 17.18], [3.17, 14.49, 17.99], [1.46, 16.56, 18.69], [3.17, 18.63, 19.39], [-1.58, 13.96, 20.21], [0.0, 15.96, 20.8], [-1.46, 18.03, 21.5], [0.0, 20.1, 22.2], [1.58, 15.31, 22.78], [3.16, 17.46, 23.64], [1.44, 19.55, 24.3], [0.22, 14.62, 25.12], [-1.45, 16.82, 25.71], [-0.03, 18.97, 26.41], [1.66, 14.08, 27.41], [2.75, 16.38, 27.06], [1.65, 18.31, 28.25], [-0.24, 2.42, 7.95], [4.12, 3.92, 7.13], [-0.38, 5.28, 8.6], [1.75, 1.1, 9.06], [3.26, 3.26, 9.48], [1.76, 5.29, 10.3], [0.02, 0.61, 10.98], [4.76, 2.61, 11.55], [0.0, 4.73, 12.38], [1.46, 0.01, 13.09], [3.17, 2.07, 13.79], [1.58, 4.2, 14.6], [3.17, 6.21, 15.19], [4.88, 1.48, 15.89], [0.0, 3.55, 16.59], [4.75, 5.56, 17.18], [3.17, 0.89, 17.99], [1.46, 2.96, 18.69], [3.17, 5.03, 19.39], [4.75, 0.36, 20.21], [0.0, 2.37, 20.8], [4.88, 4.44, 21.5], [0.0, 6.51, 22.2], [1.58, 1.72, 22.78], [3.16, 3.86, 23.64], [1.44, 5.95, 24.3], [0.21, 1.02, 25.11], [4.91, 3.23, 25.71], [-0.01, 5.37, 26.42], [1.64, 0.49, 27.41], [2.76, 2.78, 27.04], [1.68, 4.71, 28.25], [2.93, 9.22, 7.95], [0.95, 10.72, 7.13], [2.79, 12.08, 8.6], [4.92, 7.9, 9.06], [0.09, 10.06, 9.48], [-1.41, 12.09, 10.3], [3.18, 7.41, 10.98], [1.59, 9.4, 11.55], [3.17, 11.53, 12.38], [4.62, 6.8, 13.09], [0.0, 8.87, 13.79], [-1.58, 11.0, 14.6], [0.0, 13.01, 15.19], [1.71, 8.28, 15.89], [3.17, 10.35, 16.59], [1.58, 12.36, 17.18], [0.0, 7.69, 17.99], [4.62, 9.76, 18.69], [0.0, 11.83, 19.39], [1.58, 7.16, 20.21], [3.17, 9.17, 20.8], [1.71, 11.24, 21.5], [3.17, 13.3, 22.2], [4.75, 8.51, 22.78], [0.0, 10.65, 23.65], [-1.72, 12.75, 24.3], [3.4, 7.8, 25.11], [1.76, 10.02, 25.71], [3.18, 12.17, 26.42], [4.84, 7.29, 27.42], [-0.37, 9.57, 27.05], [-1.42, 11.54, 28.23], [5.31, 3.73, 53.37], [4.27, 1.88, 51.79], [0.05, 1.88, 50.21], [5.33, 3.74, 47.14], [4.28, 1.88, 45.55], [0.06, 1.88, 43.97], [5.33, 3.74, 40.85], [4.28, 1.88, 39.26], [0.06, 1.88, 37.67], [5.37, 3.74, 34.57], [4.33, 1.88, 32.98], [0.11, 1.88, 31.39], [-1.03, 7.44, 53.37], [4.27, 5.58, 51.79], [0.05, 5.59, 50.21], [-1.01, 7.44, 47.14], [4.28, 5.59, 45.55], [0.06, 5.59, 43.97], [-1.01, 7.44, 40.85], [4.28, 5.59, 39.26], [0.06, 5.59, 37.67], [-0.98, 7.46, 34.56], [4.31, 5.6, 32.98], [0.08, 5.59, 31.4], [2.14, 5.59, 53.37], [1.1, 3.73, 51.79], [3.21, 3.74, 50.21], [2.16, 5.59, 47.14], [1.11, 3.73, 45.55], [3.23, 3.73, 43.97], [2.16, 5.59, 40.85], [1.11, 3.73, 39.26], [3.23, 3.73, 37.67], [2.19, 5.6, 34.56], [1.15, 3.74, 32.98], [3.27, 3.73, 31.4], [-1.03, 11.15, 53.37], [4.27, 9.29, 51.79], [0.05, 9.3, 50.21], [-1.01, 11.15, 47.14], [4.28, 9.3, 45.55], [0.06, 9.3, 43.97], [-1.01, 11.15, 40.85], [4.28, 9.3, 39.26], [0.06, 9.3, 37.67], [-0.99, 11.14, 34.58], [4.29, 9.3, 32.97], [0.08, 9.31, 31.38], [2.14, 9.3, 53.37], [1.1, 7.44, 51.79], [3.21, 7.44, 50.21], [2.16, 9.3, 47.14], [1.11, 7.44, 45.55], [3.23, 7.44, 43.97], [2.16, 9.3, 40.85], [1.11, 7.44, 39.26], [3.23, 7.44, 37.67], [2.18, 9.29, 34.57], [1.13, 7.45, 32.96], [3.26, 7.44, 31.38], [-1.03, 14.86, 53.37], [4.27, 13.0, 51.79], [0.05, 13.01, 50.21], [-1.01, 14.86, 47.14], [4.28, 13.01, 45.55], [0.06, 13.0, 43.97], [-1.01, 14.86, 40.85], [4.28, 13.01, 39.26], [0.06, 13.0, 37.67], [-0.98, 14.85, 34.6], [4.3, 13.01, 33.0], [0.09, 13.02, 31.41], [2.14, 13.0, 53.37], [1.1, 11.15, 51.79], [3.21, 11.15, 50.21], [2.16, 13.01, 47.14], [1.11, 11.15, 45.55], [3.23, 11.15, 43.97], [2.16, 13.01, 40.85], [1.11, 11.15, 39.26], [3.23, 11.15, 37.67], [2.18, 13.01, 34.59], [1.13, 11.16, 33.0], [3.24, 11.16, 31.41], [-1.03, 18.57, 53.37], [-2.07, 16.71, 51.79], [0.05, 16.72, 50.21], [-1.01, 18.57, 47.14], [-2.06, 16.71, 45.55], [0.06, 16.71, 43.97], [-1.01, 18.57, 40.85], [-2.06, 16.71, 39.26], [0.06, 16.71, 37.67], [-0.97, 18.58, 34.59], [-2.02, 16.72, 33.01], [0.1, 16.72, 31.42], [2.14, 16.71, 53.37], [1.1, 14.86, 51.79], [3.21, 14.86, 50.21], [2.16, 16.71, 47.14], [1.11, 14.86, 45.55], [3.23, 14.86, 43.97], [2.16, 16.71, 40.85], [1.11, 14.86, 39.26], [3.23, 14.86, 37.67], [2.2, 16.71, 34.59], [1.14, 14.86, 33.0], [3.26, 14.87, 31.4], [2.14, 1.88, 53.37], [1.1, 0.02, 51.79], [3.21, 0.03, 50.21], [2.16, 1.88, 47.14], [1.11, 0.03, 45.55], [3.23, 0.02, 43.97], [2.16, 1.88, 40.85], [1.11, 0.03, 39.26], [3.23, 0.02, 37.67], [2.2, 1.89, 34.57], [1.16, 0.03, 33.0], [3.28, 0.02, 31.4], [5.31, 0.03, 53.37], [1.1, 18.56, 51.79], [3.21, 18.57, 50.21], [5.33, 0.03, 47.14], [1.11, 18.57, 45.55], [3.23, 18.57, 43.97], [5.33, 0.03, 40.85], [1.11, 18.57, 39.26], [3.23, 18.57, 37.67], [5.37, 0.04, 34.58], [1.16, 18.57, 33.01], [3.28, 18.57, 31.43]], "largest_force_eV_per_A": 0.024}, "run_times": ["structure search with the learned potential PET-MAD and D3 (228 atoms): 389 s on 16 vCPUs (AMD EPYC).", "r²SCAN+rVV10 potentials and edges of a bulk crystal in our DFT code, 2 runs (3 to 8 atoms): 3 to 5 s each on 16 vCPUs (AMD EPYC).", "HSE06 band edges of a bulk crystal in our DFT code, 2 runs (3 to 8 atoms): 6 to 17 s each on 16 vCPUs (AMD EPYC).", "r²SCAN+rVV10 relaxation of a slab in our DFT code, 2 runs (228 atoms): 1,419 to 3,279 s each on 60 vCPUs (AMD EPYC, Intel Xeon).", "r²SCAN+rVV10 single point of a slab in our DFT code, 2 runs (228 atoms): 727 to 1,950 s each on 60 vCPUs (AMD EPYC, Intel Xeon).", "r²SCAN+rVV10 relaxation of a slab in our DFT code, 3 runs (96 to 132 atoms): 224 to 309 s each on 16 vCPUs (AMD EPYC, Intel Xeon).", "r²SCAN+rVV10 single point of a slab in our DFT code, 3 runs (96 to 132 atoms): 110 to 256 s each on 16 vCPUs (AMD EPYC)."]}